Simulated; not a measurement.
{"series": "Wet etching by water, helped by H₃PO₄, with 3 further water molecules: Ge–GeH₃, with H or GeH₃ on the centre", "what_changes": "the number of GeH₃ groups on the centre", "about": "These values are gathered from the members' own records, and the series may have further members that aren't given here. A pair of members is compared in the methods that have both. The methods disagree on it if two put it in opposite orders, each by more than any stated margin, and it's otherwise too close to tell if one is within that margin. Signs are counted likewise. A percentage is null where the mean size is within the margin. Agreement between methods doesn't show that they're right.", "quantities": [{"quantity": "the free-energy barrier at 25 °C, in kJ/mol, as the largest rise from the separate reactants, their complex or an intermediate", "methods_and_checks": ["Each cluster is a free molecule, whose name gives the bond that breaks after a dash, or as atoms 1 and 2 of its SMILES, and one step's rate isn't a film's etch rate. The functionals' values are def2-TZVPD single points by PySCF 2.15.1, in SMD water unless another continuum is named, on B3LYP-D4's structures, which a learned potential proposed, and with B3LYP-D4's vibrations. Any CCSD(T) is Psi4 1.11's DLPNO, with MP2's correction to the basis limit and ωB97M-V's solvation. The separate reactants are the cluster alone, and the etchant with its waters, each at 1 mol/L but for water, which is pure. Every method's barrier is along the path whose top is the lowest found by ωB97M-V, though it may start from a minimum beside that path, and every method's highest free energy is on that same path, which needn't be the lowest by the other methods. These calculations missed their check against measurements. ωB97M-V's barriers are 13 kJ/mol (17%) off on average for molecules in water, and order 49 of 53 clearly different pairs rightly, but its differences are about as far off as the measured ones are large. Against films' etch rates it's 27 kJ/mol (30%) off for Si, Ge and their compounds, and 44 (54%) too low for metals' oxides. It orders only 24 of 35 clear pairs of films rightly, and wrongly makes nitride faster than silica in dilute HF, and Ge slower than Si in H₂O₂.", "Water's own path also runs in such a bath, so a barrier above water's doesn't mean that this etchant slows the step."], "members": [{"member": "GeH₃–GeH₃", "note": "Direct.", "ωB97M-V": 177.1, "PBE0-D3(BJ)": 171.3, "r²SCAN-D4": 169.2, "LC-ωPBE-D3(BJ)": 187.6, "ωB97M-V in C-PCM": 195.9}, {"member": "GeH₂(GeH₃)–GeH₃", "note": "Direct.", "ωB97M-V": 178.0, "PBE0-D3(BJ)": 179.2, "r²SCAN-D4": 177.0, "LC-ωPBE-D3(BJ)": 190.3, "ωB97M-V in C-PCM": 190.7}, {"member": "GeH(GeH₃)₂–GeH₃", "note": "Direct. Its record lists a doubt.", "ωB97M-V": 181.4, "PBE0-D3(BJ)": 187.4, "r²SCAN-D4": 186.1, "LC-ωPBE-D3(BJ)": 197.9, "ωB97M-V in C-PCM": 207.4}, {"member": "Ge(GeH₃)₃–GeH₃", "note": "Direct. Its record lists a doubt.", "ωB97M-V": 176.7, "PBE0-D3(BJ)": 181.5, "r²SCAN-D4": 182.2, "LC-ωPBE-D3(BJ)": 189.7, "ωB97M-V in C-PCM": 196.4}], "agreement": {"margin": 4.0, "all methods": {"on_each_member's_sign": {"agree": 4, "disagree": 0}, "on_each_pair's_order": {"agree": 1, "disagree": 1, "too_close_to_tell": 4}}, "PBE0-D3(BJ) against ωB97M-V": {"on_each_member's_sign": {"agree": 4, "disagree": 0}, "on_each_pair's_order": {"agree": 2, "disagree": 0, "too_close_to_tell": 4}, "mean_difference": 1.55, "mean_absolute_difference_as_percent_of_the_mean_size": 2.5, "mean_absolute_difference_in_changes_between_members_as_percent_of_their_mean_size": null}, "r²SCAN-D4 against ωB97M-V": {"on_each_member's_sign": {"agree": 4, "disagree": 0}, "on_each_pair's_order": {"agree": 1, "disagree": 0, "too_close_to_tell": 5}, "mean_difference": 0.325, "mean_absolute_difference_as_percent_of_the_mean_size": 2.7, "mean_absolute_difference_in_changes_between_members_as_percent_of_their_mean_size": null}, "LC-ωPBE-D3(BJ) against ωB97M-V": {"on_each_member's_sign": {"agree": 4, "disagree": 0}, "on_each_pair's_order": {"agree": 2, "disagree": 0, "too_close_to_tell": 4}, "mean_difference": 13.1, "mean_absolute_difference_as_percent_of_the_mean_size": 7.3, "mean_absolute_difference_in_changes_between_members_as_percent_of_their_mean_size": null}, "ωB97M-V in C-PCM against ωB97M-V": {"on_each_member's_sign": {"agree": 4, "disagree": 0}, "on_each_pair's_order": {"agree": 2, "disagree": 0, "too_close_to_tell": 4}, "mean_difference": 19.3, "mean_absolute_difference_as_percent_of_the_mean_size": 10.8, "mean_absolute_difference_in_changes_between_members_as_percent_of_their_mean_size": null}}}, {"quantity": "the path's highest free energy above the separate reactants at 25 °C, in kJ/mol", "methods_and_checks": ["Each cluster is a free molecule, whose name gives the bond that breaks after a dash, or as atoms 1 and 2 of its SMILES, and one step's rate isn't a film's etch rate. The functionals' values are def2-TZVPD single points by PySCF 2.15.1, in SMD water unless another continuum is named, on B3LYP-D4's structures, which a learned potential proposed, and with B3LYP-D4's vibrations. Any CCSD(T) is Psi4 1.11's DLPNO, with MP2's correction to the basis limit and ωB97M-V's solvation. The separate reactants are the cluster alone, and the etchant with its waters, each at 1 mol/L but for water, which is pure. Every method's barrier is along the path whose top is the lowest found by ωB97M-V, though it may start from a minimum beside that path, and every method's highest free energy is on that same path, which needn't be the lowest by the other methods. These calculations missed their check against measurements. ωB97M-V's barriers are 13 kJ/mol (17%) off on average for molecules in water, and order 49 of 53 clearly different pairs rightly, but its differences are about as far off as the measured ones are large. Against films' etch rates it's 27 kJ/mol (30%) off for Si, Ge and their compounds, and 44 (54%) too low for metals' oxides. It orders only 24 of 35 clear pairs of films rightly, and wrongly makes nitride faster than silica in dilute HF, and Ge slower than Si in H₂O₂.", "Water's own path also runs in such a bath, so a barrier above water's doesn't mean that this etchant slows the step."], "members": [{"member": "GeH₃–GeH₃", "ωB97M-V": 177.1, "PBE0-D3(BJ)": 171.3, "r²SCAN-D4": 169.2, "LC-ωPBE-D3(BJ)": 187.6, "ωB97M-V in C-PCM": 195.9}, {"member": "GeH₂(GeH₃)–GeH₃", "ωB97M-V": 178.0, "PBE0-D3(BJ)": 179.2, "r²SCAN-D4": 177.0, "LC-ωPBE-D3(BJ)": 190.3, "ωB97M-V in C-PCM": 190.7}, {"member": "GeH(GeH₃)₂–GeH₃", "ωB97M-V": 181.4, "PBE0-D3(BJ)": 187.4, "r²SCAN-D4": 186.1, "LC-ωPBE-D3(BJ)": 197.9, "ωB97M-V in C-PCM": 207.4}, {"member": "Ge(GeH₃)₃–GeH₃", "ωB97M-V": 176.7, "PBE0-D3(BJ)": 181.5, "r²SCAN-D4": 182.2, "LC-ωPBE-D3(BJ)": 189.7, "ωB97M-V in C-PCM": 196.4}], "agreement": {"margin": 4.0, "all methods": {"on_each_member's_sign": {"agree": 4, "disagree": 0}, "on_each_pair's_order": {"agree": 1, "disagree": 1, "too_close_to_tell": 4}}, "PBE0-D3(BJ) against ωB97M-V": {"on_each_member's_sign": {"agree": 4, "disagree": 0}, "on_each_pair's_order": {"agree": 2, "disagree": 0, "too_close_to_tell": 4}, "mean_difference": 1.55, "mean_absolute_difference_as_percent_of_the_mean_size": 2.5, "mean_absolute_difference_in_changes_between_members_as_percent_of_their_mean_size": null}, "r²SCAN-D4 against ωB97M-V": {"on_each_member's_sign": {"agree": 4, "disagree": 0}, "on_each_pair's_order": {"agree": 1, "disagree": 0, "too_close_to_tell": 5}, "mean_difference": 0.325, "mean_absolute_difference_as_percent_of_the_mean_size": 2.7, "mean_absolute_difference_in_changes_between_members_as_percent_of_their_mean_size": null}, "LC-ωPBE-D3(BJ) against ωB97M-V": {"on_each_member's_sign": {"agree": 4, "disagree": 0}, "on_each_pair's_order": {"agree": 2, "disagree": 0, "too_close_to_tell": 4}, "mean_difference": 13.1, "mean_absolute_difference_as_percent_of_the_mean_size": 7.3, "mean_absolute_difference_in_changes_between_members_as_percent_of_their_mean_size": null}, "ωB97M-V in C-PCM against ωB97M-V": {"on_each_member's_sign": {"agree": 4, "disagree": 0}, "on_each_pair's_order": {"agree": 2, "disagree": 0, "too_close_to_tell": 4}, "mean_difference": 19.3, "mean_absolute_difference_as_percent_of_the_mean_size": 10.8, "mean_absolute_difference_in_changes_between_members_as_percent_of_their_mean_size": null}}}]}